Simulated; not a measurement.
{"formula": "Y2In3Sn", "space_group": "Pmm2", "property": "orbital make-up of the electronic states", "method": {"name": "r²SCAN, with Löwdin's projections of the states", "program": "our DFT code", "known_error": "In our tests on 61 crystals, our DFT code and VASP agreed within 0.05 eV on a centre and 1 point on a share nine times in ten, but another choice of orbitals often changes a share by 10 to 60% of itself, and typically moves a centre by 0.1 eV, or by 0.3 for an early metal's d and 0.7 for a metal's p."}, "notes": ["Our DFT code projects the states on free atoms' orbitals, made orthogonal by Löwdin's method, and our own script averages over energy, so counts and shares are approximate.", "A shell's centre is the mean energy of the middle 80% of its filled states, over all its element's atoms, and its marks are the means around their 10% and 90% points. Its count includes its share of the bonds, so a formally empty shell has one too.", "Energies are from the Fermi level, and states are counted down to −17 eV. A shell may have gaps between its marks, so its centre is a mean and needn't be a level. Weight in a distant band can pull a mark far out, and the centre too.", "Densities of states are of both spins, and are converged to about 5%, except beside narrow peaks and in dips. Those at the Fermi level are averaged over about 0.1 eV, so beside a steep edge they take in its tail.", "The rest of the states lies in shells that aren't named, such as most elements' outer s, or in no orbital, as between the atoms. Most metals' empty p shells aren't projected on, so their neighbours' counts and shares take in part of that weight.", "The d shell of Y is wide enough to take in part of the neighbours' states, so its weight in the filled states and at the Fermi level can be too high.", "These states are calculated without spin–orbit coupling, which would split In 5p and Sn 5p."], "caution": "The crystal's structure or ground state is in some doubt; see the notes after the results.", "structure": {"cell": {"a": 3.511, "b": 5.054, "c": 8.615}, "sites": [["Y", "1a", 0, 0, 0], ["Y", "1b", 0, 0.5, 0.5043], ["In", "1c", 0.5, 0, 0.3332], ["In", "1c", 0.5, 0, 0.665], ["In", "1d", 0.5, 0.5, 0.1738], ["Sn", "1d", 0.5, 0.5, 0.8374]], "relaxed_in": "r²SCAN", "starting_structure": "a guess, made by putting other elements into a known structure and scaling its cell"}, "values": {"filled_shells": {"Y 4d": {"electrons_per_atom": 2.2, "centre_eV": -2.24, "lower_mark_eV": -6.6, "upper_mark_eV": -0.5}, "In 5s": {"electrons_per_atom": 1.1, "centre_eV": -6.3, "lower_mark_eV": -8.9, "upper_mark_eV": -2.0}, "In 5p": {"electrons_per_atom": 2.1, "centre_eV": -3.31, "lower_mark_eV": -7.6, "upper_mark_eV": -0.9}, "Sn 5s": {"electrons_per_atom": 1.3, "centre_eV": -7.99, "lower_mark_eV": -9.9, "upper_mark_eV": -2.8}, "Sn 5p": {"electrons_per_atom": 2.7, "centre_eV": -3.38, "lower_mark_eV": -6.9, "upper_mark_eV": -1.0}}, "states_at_the_fermi_level_per_eV_per_atom": 0.34, "mean_states_per_eV_per_atom_in_ranges_from_the_fermi_level": {"−1.5 to 0 eV": 0.48, "−0.3 to 0 eV": 0.29, "0 to 0.3 eV": 0.4, "0 to 1.5 eV": 0.72}, "shares_at_the_fermi_level_percent": {"Y 4d": 48, "In 5p": 25, "Sn 5p": 11, "In 5s": 8, "Sn 5s": 3, "the rest": 4}, "states_at_the_fermi_level_per_eV_per_atom_of_its_element": {"Y 4d": 0.5, "In 5s": 0.054, "In 5p": 0.17, "Sn 5s": 0.068, "Sn 5p": 0.23}}, "ground_state": {"method": "r²SCAN", "program": "our DFT code", "energy_above_hull_meV_per_atom": 142, "magnetic_order": "none"}, "notes_on_the_results": {"notes": ["Within 1.5 eV of the Fermi level the density of states, per eV and atom and averaged over about 0.1 eV, is highest (0.96) at +1.15 eV. Within 1.5 eV of the Fermi level it is lowest (0.29) at −0.20 eV.", "The remaining notes are on the crystal's structure and ground state.", "The crystal's relaxation moved far from the starting structure."]}, "run_times": {"this_property": ["Our DFT code, r²SCAN single point with density of states (6 atoms, 280 k-points, 1,976-point k-mesh for the density of states): 31 s on 16 vCPUs (AMD EPYC)."]}}